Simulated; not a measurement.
{"series": "Solutes and the host's own atoms diffusing along the Σ13 (510)[001] symmetric tilt boundary of W (bcc)", "what_changes": "the moving element", "about": "These values are gathered from the members' own records, and the series may have further members that aren't given here. A pair of members is compared in the methods that have both. The methods disagree on it if two put it in opposite orders, each by more than any stated margin, and it's otherwise too close to tell if one is within that margin. Signs are counted likewise. A percentage is null where the mean size is within the margin. Agreement between methods doesn't show that they're right.", "quantities": [{"quantity": "activation energy in the easiest direction, in eV", "methods_and_checks": ["r²SCAN forms and saddles in the DFT code, from a learned potential's search, with the other methods as single points on those structures, scaled to their own lattices. They're at 0 K, with one defect in a small periodic cell. Each activation energy counts from the lowest state in its own cell, so a boundary that binds the mover can have a higher one than the crystal and still carry more. H, B, C, N and O were made to travel only as interstitials. This sort missed its lab check, of activation energies in metals. Differences between guests in one metal were off by 0.41 eV, or 148% of their measured size. Differences between metals' self-diffusion were off by 0.50 eV, or 54% of their measured size. Most guests' measurements are of the triple product, which includes segregation, and were compared with the route's top over the guest in the perfect crystal. The median of three of our higher-energy boundaries stood for a polycrystal. Each was taken in its easiest direction, though a real polycrystal needs the harder ones too."], "members": [{"member": "H", "r²SCAN": 0.2, "PBEsol": 0.29, "RPBE": 0.21}, {"member": "B", "r²SCAN": 3.16, "PBEsol": 3.11, "RPBE": 2.9}, {"member": "C", "r²SCAN": 1.49, "PBEsol": 1.56, "RPBE": 1.32}, {"member": "N", "r²SCAN": 0.87, "PBEsol": 0.82, "RPBE": 0.8}, {"member": "O", "r²SCAN": 0.86, "PBEsol": 0.74, "RPBE": 0.78}, {"member": "F", "r²SCAN": 0.72, "PBEsol": 0.63, "RPBE": 0.68}, {"member": "Si", "r²SCAN": 3.67, "PBEsol": 3.49, "RPBE": 3.35}, {"member": "Cl", "r²SCAN": 1.69, "PBEsol": 1.6, "RPBE": 1.62}, {"member": "Ti", "r²SCAN": 3.55, "PBEsol": 3.38, "RPBE": 3.29}, {"member": "W's own atoms", "note": "The activation energy in the easiest direction may be too high, as a route that might be lower wasn't finished.", "r²SCAN": 2.93, "PBEsol": 2.8, "RPBE": 2.68}], "agreement": {"margin": 0.05, "all methods": {"on_each_member's_sign": {"agree": 10, "disagree": 0}, "on_each_pair's_order": {"agree": 43, "disagree": 0, "too_close_to_tell": 2}}, "PBEsol against r²SCAN": {"on_each_member's_sign": {"agree": 10, "disagree": 0}, "on_each_pair's_order": {"agree": 43, "disagree": 0, "too_close_to_tell": 2}, "mean_difference": -0.072, "mean_absolute_difference_as_percent_of_the_mean_size": 5.4, "mean_absolute_difference_in_changes_between_members_as_percent_of_their_mean_size": 6.8}, "RPBE against r²SCAN": {"on_each_member's_sign": {"agree": 10, "disagree": 0}, "on_each_pair's_order": {"agree": 44, "disagree": 0, "too_close_to_tell": 1}, "mean_difference": -0.151, "mean_absolute_difference_as_percent_of_the_mean_size": 8.0, "mean_absolute_difference_in_changes_between_members_as_percent_of_their_mean_size": 8.8}}}, {"quantity": "segregation energy of the lowest state, in eV (negative where it's bound)", "methods_and_checks": ["r²SCAN forms and saddles in the DFT code, from a learned potential's search, with the other methods as single points on those structures, scaled to their own lattices. They're at 0 K, with one defect in a small periodic cell. Each activation energy counts from the lowest state in its own cell, so a boundary that binds the mover can have a higher one than the crystal and still carry more. H, B, C, N and O were made to travel only as interstitials. This sort missed its lab check, of activation energies in metals. Differences between guests in one metal were off by 0.41 eV, or 148% of their measured size. Differences between metals' self-diffusion were off by 0.50 eV, or 54% of their measured size. Most guests' measurements are of the triple product, which includes segregation, and were compared with the route's top over the guest in the perfect crystal. The median of three of our higher-energy boundaries stood for a polycrystal. Each was taken in its easiest direction, though a real polycrystal needs the harder ones too."], "members": [{"member": "H", "r²SCAN": -1.24, "PBEsol": -1.28, "RPBE": -1.19}, {"member": "B", "r²SCAN": -4.8, "PBEsol": -4.68, "RPBE": -4.37}, {"member": "C", "r²SCAN": -3.12, "PBEsol": -3.06, "RPBE": -2.76}, {"member": "N", "r²SCAN": -2.71, "PBEsol": -2.56, "RPBE": -2.51}, {"member": "O", "r²SCAN": -3.44, "PBEsol": -3.21, "RPBE": -3.15}, {"member": "F", "r²SCAN": -3.71, "PBEsol": -3.45, "RPBE": -3.36}, {"member": "Si", "r²SCAN": -2.09, "PBEsol": -1.79, "RPBE": -1.89}, {"member": "Cl", "r²SCAN": -3.36, "PBEsol": -2.9, "RPBE": -2.94}, {"member": "Ti", "r²SCAN": -0.23, "PBEsol": -0.14, "RPBE": -0.22}], "agreement": {"margin": 0.05, "all methods": {"on_each_member's_sign": {"agree": 9, "disagree": 0}, "on_each_pair's_order": {"agree": 35, "disagree": 1}}, "PBEsol against r²SCAN": {"on_each_member's_sign": {"agree": 9, "disagree": 0}, "on_each_pair's_order": {"agree": 35, "disagree": 1}, "mean_difference": 0.181, "mean_absolute_difference_as_percent_of_the_mean_size": 6.9, "mean_absolute_difference_in_changes_between_members_as_percent_of_their_mean_size": 10.9}, "RPBE against r²SCAN": {"on_each_member's_sign": {"agree": 9, "disagree": 0}, "on_each_pair's_order": {"agree": 36, "disagree": 0}, "mean_difference": 0.257, "mean_absolute_difference_as_percent_of_the_mean_size": 9.4, "mean_absolute_difference_in_changes_between_members_as_percent_of_their_mean_size": 11.2}}}, {"quantity": "activation energy in the easiest direction less the perfect crystal's, in eV", "methods_and_checks": ["r²SCAN forms and saddles in the DFT code, from a learned potential's search, with the other methods as single points on those structures, scaled to their own lattices. They're at 0 K, with one defect in a small periodic cell. Each activation energy counts from the lowest state in its own cell, so a boundary that binds the mover can have a higher one than the crystal and still carry more. H, B, C, N and O were made to travel only as interstitials. This sort missed its lab check, of activation energies in metals. Differences between guests in one metal were off by 0.41 eV, or 148% of their measured size. Differences between metals' self-diffusion were off by 0.50 eV, or 54% of their measured size. Most guests' measurements are of the triple product, which includes segregation, and were compared with the route's top over the guest in the perfect crystal. The median of three of our higher-energy boundaries stood for a polycrystal. Each was taken in its easiest direction, though a real polycrystal needs the harder ones too."], "members": [{"member": "H", "r²SCAN": -0.02, "PBEsol": 0.09, "RPBE": 0.01}, {"member": "B", "r²SCAN": 1.46, "PBEsol": 1.51, "RPBE": 1.33}, {"member": "C", "r²SCAN": -0.12, "PBEsol": 0.0, "RPBE": -0.16}, {"member": "N", "r²SCAN": 0.05, "PBEsol": 0.05, "RPBE": 0.12}, {"member": "O", "r²SCAN": 0.69, "PBEsol": 0.54, "RPBE": 0.58}, {"member": "F", "r²SCAN": -0.24, "PBEsol": -0.41, "RPBE": -0.46}, {"member": "Si", "r²SCAN": -1.59, "PBEsol": -1.49, "RPBE": -1.33}, {"member": "Cl", "r²SCAN": -2.29, "PBEsol": -2.42, "RPBE": -2.26}, {"member": "Ti", "r²SCAN": -2.03, "PBEsol": -1.91, "RPBE": -1.69}, {"member": "W's own atoms", "note": "The activation energy in the easiest direction may be too high, as a route that might be lower wasn't finished.", "r²SCAN": -2.56, "PBEsol": -2.34, "RPBE": -2.19}], "agreement": {"margin": 0.05, "all methods": {"on_each_member's_sign": {"agree": 7, "disagree": 0, "too_close_to_tell": 3}, "on_each_pair's_order": {"agree": 42, "disagree": 1, "too_close_to_tell": 2}}, "PBEsol against r²SCAN": {"on_each_member's_sign": {"agree": 7, "disagree": 0, "too_close_to_tell": 3}, "on_each_pair's_order": {"agree": 42, "disagree": 1, "too_close_to_tell": 2}, "mean_difference": 0.027, "mean_absolute_difference_as_percent_of_the_mean_size": 10.6, "mean_absolute_difference_in_changes_between_members_as_percent_of_their_mean_size": 9.7}, "RPBE against r²SCAN": {"on_each_member's_sign": {"agree": 8, "disagree": 0, "too_close_to_tell": 2}, "on_each_pair's_order": {"agree": 44, "disagree": 1}, "mean_difference": 0.06, "mean_absolute_difference_as_percent_of_the_mean_size": 14.5, "mean_absolute_difference_in_changes_between_members_as_percent_of_their_mean_size": 14.9}}}, {"quantity": "activation energy of that mover's dilute flux in the easiest direction less the perfect crystal's, in eV (with the segregation energy counted)", "methods_and_checks": ["r²SCAN forms and saddles in the DFT code, from a learned potential's search, with the other methods as single points on those structures, scaled to their own lattices. They're at 0 K, with one defect in a small periodic cell. Each activation energy counts from the lowest state in its own cell, so a boundary that binds the mover can have a higher one than the crystal and still carry more. H, B, C, N and O were made to travel only as interstitials. This sort missed its lab check, of activation energies in metals. Differences between guests in one metal were off by 0.41 eV, or 148% of their measured size. Differences between metals' self-diffusion were off by 0.50 eV, or 54% of their measured size. Most guests' measurements are of the triple product, which includes segregation, and were compared with the route's top over the guest in the perfect crystal. The median of three of our higher-energy boundaries stood for a polycrystal. Each was taken in its easiest direction, though a real polycrystal needs the harder ones too."], "members": [{"member": "H", "r²SCAN": -1.26, "PBEsol": -1.19, "RPBE": -1.18}, {"member": "B", "r²SCAN": -3.35, "PBEsol": -3.17, "RPBE": -3.04}, {"member": "C", "r²SCAN": -3.24, "PBEsol": -3.06, "RPBE": -2.92}, {"member": "N", "r²SCAN": -2.66, "PBEsol": -2.51, "RPBE": -2.39}, {"member": "O", "r²SCAN": -2.75, "PBEsol": -2.68, "RPBE": -2.57}, {"member": "F", "r²SCAN": -3.94, "PBEsol": -3.87, "RPBE": -3.82}, {"member": "Si", "r²SCAN": -3.67, "PBEsol": -3.28, "RPBE": -3.22}, {"member": "Cl", "r²SCAN": -5.65, "PBEsol": -5.32, "RPBE": -5.2}, {"member": "Ti", "r²SCAN": -2.25, "PBEsol": -2.04, "RPBE": -1.91}], "agreement": {"margin": 0.05, "all methods": {"on_each_member's_sign": {"agree": 9, "disagree": 0}, "on_each_pair's_order": {"agree": 36, "disagree": 0}}, "PBEsol against r²SCAN": {"on_each_member's_sign": {"agree": 9, "disagree": 0}, "on_each_pair's_order": {"agree": 36, "disagree": 0}, "mean_difference": 0.183, "mean_absolute_difference_as_percent_of_the_mean_size": 5.7, "mean_absolute_difference_in_changes_between_members_as_percent_of_their_mean_size": 9.4}, "RPBE against r²SCAN": {"on_each_member's_sign": {"agree": 9, "disagree": 0}, "on_each_pair's_order": {"agree": 36, "disagree": 0}, "mean_difference": 0.28, "mean_absolute_difference_as_percent_of_the_mean_size": 8.8, "mean_absolute_difference_in_changes_between_members_as_percent_of_their_mean_size": 11.2}}}]}